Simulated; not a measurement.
{"series": "Competing phases: a (100) superlattice of rutile TiO₂ and another oxide, with 2 and 2 planes of cations in turn, stress-free", "what_changes": "that oxide", "about": "These values are gathered from the members' own records, and the series may have further members that aren't given here. A pair of members is compared in the methods that have both. The methods disagree on it if two put it in opposite orders, each by more than any stated margin, and it's otherwise too close to tell if one is within that margin. Signs are counted likewise. A percentage is null where the mean size is within the margin. Agreement between methods doesn't show that they're right.", "quantities": [{"quantity": "its energy over the compounds into which it could split, in meV per formula unit", "methods_and_checks": ["DFT in VASP at 0 K, in small ordered cells, from structures that the learned potential PET-MAD proposed. Each functional has its own relaxations, but for HSE06, which is on the r²SCAN+rVV10 structures. For such cells it has no check against measurements."], "members": [{"member": "GeO₂", "r²SCAN+rVV10": 10.0, "PBEsol": -0.5, "LDA": 0.6, "HSE06": 14.0}, {"member": "SnO₂", "r²SCAN+rVV10": 64.3, "PBEsol": 65.8, "LDA": 73.6, "HSE06": 62.5}], "agreement": {"margin": 1.5, "all methods": {"on_each_member's_sign": {"agree": 1, "disagree": 0, "too_close_to_tell": 1}, "on_each_pair's_order": {"agree": 1, "disagree": 0}}, "PBEsol against r²SCAN+rVV10": {"on_each_member's_sign": {"agree": 1, "disagree": 0, "too_close_to_tell": 1}, "on_each_pair's_order": {"agree": 1, "disagree": 0}, "mean_difference": -4.5, "mean_absolute_difference_as_percent_of_the_mean_size": 16.2, "mean_absolute_difference_in_changes_between_members_as_percent_of_their_mean_size": 22.1}, "LDA against r²SCAN+rVV10": {"on_each_member's_sign": {"agree": 1, "disagree": 0, "too_close_to_tell": 1}, "on_each_pair's_order": {"agree": 1, "disagree": 0}, "mean_difference": -0.05, "mean_absolute_difference_as_percent_of_the_mean_size": 25.2, "mean_absolute_difference_in_changes_between_members_as_percent_of_their_mean_size": 34.4}, "HSE06 against r²SCAN+rVV10": {"on_each_member's_sign": {"agree": 2, "disagree": 0}, "on_each_pair's_order": {"agree": 1, "disagree": 0}, "mean_difference": 1.1, "mean_absolute_difference_as_percent_of_the_mean_size": 7.8, "mean_absolute_difference_in_changes_between_members_as_percent_of_their_mean_size": 10.7}}}]}